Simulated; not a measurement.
{"property": "binding of a point defect to a dislocation", "host": "Nb", "host_structure": "bcc", "dislocation": "1/2⟨111⟩ screw dislocation", "burgers_vector": "1/2⟨111⟩, 2.83 Å long", "line": "⟨111⟩", "defect": "Ti in place of Nb", "series": ["Substitutes for Nb, and its vacancy, at the 1/2⟨111⟩ screw dislocation in Nb, by defect", "Ti in place of Nb at the dislocations of Nb, by dislocation", "Substitutional Ti at the 1/2⟨111⟩ screw dislocation in bcc elements, by host"], "definition": "The defect's energy in the perfect crystal less that at its best place found at the core, each over the same cell without it, so that a positive value means attraction. The defect is defined by the atoms added and removed, and may take any shape.", "cell": "A periodic cell of 405 atoms, 8.5 Å long along the line, has two straight dislocations of opposite sign. Each lies 20 Å from the nearest other, and the cell was strained to cancel its mean normal stresses across the line, which leaves shear stresses of up to 0.1 GPa. One dislocation takes the defect.", "method": "Plane-wave PAW DFT in our DFT code, at 0 K, with no vibrations or spin–orbit coupling. Every run has a cutoff of 330 eV (the middle of its fade, and below the program's default for many elements) and Gaussian smearing of 0.25 eV. PBEsol relaxed the structures, at its own lattice. The values in r²SCAN and RPBE are single points on those, scaled to each one's own volume. Each supercell's energy follows our DFT code's search for lower electronic states, magnetic ones included. The reference is a perfect supercell of 216 atoms with the same length along the line. Forces are under 0.02 eV/Å, with the atoms over 11 Å across the line from the defect held, on a 1×1×2 k-mesh that is shifted by a quarter step. Half-shifted meshes of 2×2×7 and 3×3×7 in the two cells, run from the same moments with no new search, change PBEsol's binding by +0.01 eV, which is added to each method's value. They also decide between places within 0.08 eV.", "search": "At the core the learned potential PET-MAD made 31 relaxations, from unlike sites and from random leaps. DFT relaxed 4 structures: the lowest of those and some sites picked for their strain or bonding. The perfect crystal was searched likewise, with 1 in DFT.", "known_errors": "This kind of calculation narrowly missed its check against measurements. r²SCAN gave 9 of 13 bindings within a factor of 1.5 (median error 18%), while H in Al, N in Fe, O in Ta and Ag in Al were 36 to 70% too weak. Differences between like cases had 13 of 16 signs right, but a median error of 53%, where 50% was allowed. That covers only the hosts Al, Fe, Ni, Cu, Ag, Ta and W. In a test with embedded-atom potentials, this cell bound a vacancy 1% more strongly in W and 7% more strongly in Fe than a cell over twice as wide. In 5 DFT repeats, a line at least half as long again changed the binding by 0.015 eV (3%) on average. In 11 random cases, a search twice as wide and from another seed changed none by over 0.03 eV (3%). On nine bindings in Al, Cu, Mo and W, eight of them in smaller cells, r²SCAN in VASP differed by 0.012 eV (2%) on average, and by at most 0.035 eV (9%). On 27 in Al, Nb and Ta it differed by 0.029 eV (4%) on average, and most for Fe, whose moments differed too: by 0.12 eV (14%) in Ta, and by 0.23 eV in Nb, where our DFT code found no binding. In 58 tests of r²SCAN, PBEsol and RPBE on small cells, these settings gave forces within 0.5% of those at 600 eV with the default cores.", "binding_energy_eV": {"PBEsol": 0.14, "r²SCAN": 0.12, "RPBE": 0.12}, "agreement": "All find attraction. They span 0.02 eV, or 16% of their mean size.", "by_place": {"about": "PBEsol's binding at each unlike place that it relaxed, on the relaxations' mesh, plus the finer meshes' change of the best place's binding. So the other rows can be 0.1 eV off.", "columns": ["x from the core's middle (Å)", "y", "the clean site's volume (% over the crystal's)", "nearest atoms", "binding (eV)"], "rows": [[-1.2, -0.6, 2.8, "12 Nb at 2.73–3.33 Å", 0.14], [-2.6, 1.8, 0.8, "12 Nb at 2.75–3.28 Å", 0.08], [9.7, -9.7, 0.1, "14 Nb at 2.82–3.25 Å", 0.02, "between the dislocations"], [1.5, 8.8, -0.6, "14 Nb at 2.74–3.31 Å", 0.01]]}, "structures_in_PBEsol": {"about": "Of the main states. Atoms are given in Å from the guest, with z along the line, and at the core y normal to {110}. The crystal's nearest neighbours are 2.83 Å apart. A Löwdin charge depends on its basis, and suits only a comparison of the two places.", "clean_core": {"atoms_unlike_the_crystal's_by_common_neighbour_analysis_in_2.83_ang_of_line": {"other": 3}}, "at_the_core": {"ang_from_the_core's_middle": 1.4, "clean_site's_Voronoi_volume_percent_over_the_crystal's": 2.8, "nearest_atoms": "12 Nb at 2.73–3.33 Å", "ang_off_its_site": 0.01, "host_atoms_that_moved_over_0.3_bonds": 0, "Lowdin_charge_e": 0.37, "moment_added_to_the_cell_muB": 0.0, "atoms": ["Ti 0.00 0.00 0.00", "Nb 1.38 -2.32 -0.46", "Nb -1.33 2.37 0.42", "Nb 0.01 0.00 2.84", "Nb 0.00 0.02 -2.84", "Nb 1.35 2.34 0.92", "Nb -1.37 -2.28 1.10", "Nb 2.71 -0.01 -0.96", "Nb -2.68 0.03 -1.12", "Nb -1.37 -2.26 -1.73", "Nb -2.67 0.02 1.71", "Nb 2.73 0.01 1.87", "Nb 1.37 2.35 -1.91", "Nb 1.38 -2.33 2.38", "Nb -1.33 2.38 -2.41", "Nb -1.33 2.37 3.26", "Nb 1.37 -2.31 -3.30"]}, "in_the_perfect_crystal": {"nearest_atoms": "14 Nb at 2.84–3.24 Å", "ang_off_its_site": 0.0, "host_atoms_that_moved_over_0.3_bonds": 0, "Lowdin_charge_e": 0.4, "moment_added_to_the_cell_muB": 0.0, "atoms": ["Ti 0.00 0.00 0.00", "Nb -2.68 0.00 -0.94", "Nb 0.00 0.00 -2.84", "Nb 0.00 0.00 2.84", "Nb 2.68 0.00 0.94", "Nb 1.34 -2.32 -0.95", "Nb -1.34 2.32 0.95", "Nb -1.34 -2.32 0.95", "Nb 1.34 2.32 -0.95", "Nb -2.64 0.00 1.87", "Nb 2.64 0.00 -1.87", "Nb -1.32 2.29 -1.87", "Nb 1.32 -2.29 1.87", "Nb -1.32 -2.29 -1.87", "Nb 1.32 2.29 1.87"]}}, "run_times": ["PBEsol relaxation of the host alone in the dipole's cell, with a search for lower electronic states, in our DFT code (405 atoms): 86 s on one H200.", "a search of a defect's sites and shapes, with the learned potential PET-MAD, 2 runs (216 to 405 atoms): 87 to 98 s each on 16 vCPUs (AMD EPYC).", "PBEsol relaxation of the defect in the dipole's cell, with a search for lower electronic states, in our DFT code, 4 runs (405 atoms): 79 to 84 s each on one H100.", "PBEsol single point of the host alone in the dipole's cell, on a finer mesh, in our DFT code (405 atoms): 27 s on one H200.", "PBEsol single point of the defect in the dipole's cell, on a finer mesh, in our DFT code, 2 runs (405 atoms): 31 s each on one H100.", "r²SCAN single point of the defect in the dipole's cell, with a search for lower electronic states, in our DFT code (405 atoms): 142 s on one H100.", "r²SCAN single point of the host alone in the dipole's cell, with a search for lower electronic states, in our DFT code (405 atoms): 124 s on one H100.", "RPBE single point of the defect in the dipole's cell, with a search for lower electronic states, in our DFT code (405 atoms): 78 s on one H100.", "RPBE single point of the host alone in the dipole's cell, with a search for lower electronic states, in our DFT code (405 atoms): 76 s on one H200.", "PBEsol relaxation of the host alone in the perfect supercell, with a search for lower electronic states, in our DFT code (216 atoms): 707 s on 16 vCPUs (AMD EPYC).", "PBEsol relaxation of the defect in the perfect supercell, with a search for lower electronic states, in our DFT code (216 atoms): 29 s on one H100.", "PBEsol single point of the host alone in the perfect supercell, on a finer mesh, in our DFT code (216 atoms): 22 s on one H200.", "PBEsol single point of the defect in the perfect supercell, on a finer mesh, in our DFT code (216 atoms): 21 s on one H100.", "r²SCAN single point of the defect in the perfect supercell, with a search for lower electronic states, in our DFT code (216 atoms): 48 s on one H100.", "r²SCAN single point of the host alone in the perfect supercell, with a search for lower electronic states, in our DFT code (216 atoms): 1,597 s on 16 vCPUs (AMD EPYC).", "RPBE single point of the defect in the perfect supercell, with a search for lower electronic states, in our DFT code (216 atoms): 30 s on one H100.", "RPBE single point of the host alone in the perfect supercell, with a search for lower electronic states, in our DFT code (216 atoms): 891 s on 16 vCPUs (AMD EPYC)."]}